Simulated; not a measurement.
{"material": "amorphous Si₆₄Sc₂₇Y₉ oxide", "family": "silicate, aluminate and oxynitride glasses", "design": {"Al": 0, "Mg": 0, "Sr": 0, "La": 0, "Y": 9, "Sc": 27, "Ta": 0, "Ti": 0, "nitrogen": 0}, "nominal_atomic_percent": {"Si": 22.7, "Sc": 9.57, "Y": 3.19, "O": 64.54}, "method": "One small cell of this glass, which a learned potential quenched from the melt. r²SCAN in the DFT code relaxed the atoms without spin, in a cell whose volume the potential had set, and HSE06 was run on the result. A gap lies between a cell's highest filled and lowest empty levels at Γ, so tail and defect states count. The formation energy is from the elements' crystals and O₂ and N₂ molecules, with no correction. The quench is many orders of magnitude faster than any real melt's, and the glass has no hydrogen or pores, so a deposited film may be denser or lighter. This composition may crystallise or unmix when it is really melted.", "check_against_measurements": "None of these values has been checked against measurements.", "atoms_in_the_cell": {"O": 51, "Sc": 8, "Si": 18, "Y": 2}, "shows_crystalline_order": false, "formation_energy_ev_per_atom": -3.164, "r2scan_gap_ev": 4.341, "hse06_gap_ev": 5.75, "relaxation": {"converged": true, "steps": 6, "energy_change_ev": -0.123, "largest_force_left_ev_per_angstrom": 0.055}, "structure_from_the_learned_potential": {"cubic_cell_side_angstrom": 10.331, "positions_angstrom": {"O": [[5.839, 4.259, 1.326], [9.567, 3.589, 5.597], [7.827, 9.06, 0.74], [0.456, 7.607, 4.076], [3.065, 3.802, 2.368], [8.005, 5.533, 2.333], [1.465, 2.776, 9.599], [7.017, 3.289, 6.25], [8.979, 6.296, 8.62], [6.031, 9.033, 8.725], [0.742, 7.798, 8.672], [6.628, 6.019, 9.687], [1.537, 3.295, 4.367], [4.852, 6.999, 7.692], [3.879, 9.52, 7.239], [0.261, 6.526, 6.436], [3.295, 0.425, 4.654], [0.35, 1.134, 5.309], [6.219, 7.749, 5.772], [7.858, 5.475, 4.967], [7.845, 3.143, 3.678], [2.514, 7.723, 1.644], [5.578, 5.595, 3.763], [8.672, 4.027, 0.276], [0.549, 2.444, 2.025], [0.543, 4.849, 2.482], [4.626, 4.453, 6.101], [8.24, 9.342, 5.328], [9.515, 3.155, 8.286], [9.678, 9.756, 2.64], [1.402, 2.866, 6.93], [0.067, 9.52, 0.198], [4.492, 6.438, 0.664], [2.719, 6.831, 5.309], [8.774, 9.215, 8.46], [4.825, 4.019, 9.407], [0.904, 0.198, 8.442], [2.696, 0.69, 0.882], [5.89, 9.994, 4.271], [3.497, 8.328, 9.527], [1.133, 8.979, 5.984], [9.705, 7.346, 1.264], [5.152, 2.264, 4.76], [7.2, 7.726, 3.46], [4.679, 9.26, 1.229], [1.009, 5.094, 8.463], [7.021, 2.454, 9.051], [8.957, 1.412, 10.265], [4.941, 2.195, 7.537], [5.107, 1.271, 10.154], [4.796, 1.264, 2.483]], "Sc": [[0.983, 6.824, 2.366], [0.91, 1.21, 0.293], [4.934, 3.77, 2.952], [10.026, 9.654, 4.587], [7.41, 10.275, 9.619], [8.351, 6.065, 0.335], [9.097, 3.687, 2.237], [4.591, 6.386, 5.746]], "Si": [[7.139, 6.097, 3.599], [0.567, 2.706, 5.507], [4.724, 0.771, 4.088], [8.055, 3.842, 5.13], [0.169, 6.412, 8.047], [3.806, 7.927, 0.73], [5.374, 2.526, 9.094], [1.54, 3.54, 2.756], [9.312, 8.952, 1.323], [5.397, 3.069, 6.206], [1.253, 7.433, 5.501], [4.505, 8.498, 8.269], [6.886, 8.776, 4.696], [4.252, 0.518, 1.087], [8.556, 2.795, 9.533], [0.038, 9.257, 8.877], [5.396, 5.21, 0.092], [0.803, 3.485, 8.351]], "Y": [[2.282, 0.382, 6.625], [7.186, 7.402, 7.799]]}}, "structure_relaxed_by_dft": {"cubic_cell_side_angstrom": 10.331, "positions_angstrom": {"O": [[5.817, 4.224, 1.313], [9.571, 3.616, 5.591], [7.824, 9.11, 0.752], [0.434, 7.606, 4.086], [3.064, 3.797, 2.37], [8.006, 5.52, 2.308], [1.464, 2.766, 9.593], [7.011, 3.341, 6.252], [8.979, 6.304, 8.616], [6.048, 9.043, 8.69], [0.763, 7.79, 8.684], [6.652, 5.997, 9.727], [1.541, 3.284, 4.371], [4.892, 6.99, 7.701], [3.883, 9.49, 7.211], [0.254, 6.521, 6.453], [3.311, 0.452, 4.664], [0.33, 1.135, 5.32], [6.187, 7.723, 5.741], [7.879, 5.495, 4.935], [7.847, 3.157, 3.685], [2.5, 7.736, 1.635], [5.587, 5.552, 3.754], [8.694, 3.995, 0.289], [0.531, 2.458, 2.036], [0.555, 4.861, 2.52], [4.583, 4.429, 6.092], [8.227, 9.272, 5.332], [9.505, 3.184, 8.288], [9.664, 9.735, 2.664], [1.385, 2.867, 6.934], [0.072, 9.53, 0.216], [4.492, 6.445, 0.672], [2.699, 6.839, 5.319], [8.812, 9.214, 8.454], [4.82, 4.062, 9.377], [0.95, 0.19, 8.48], [2.699, 0.706, 0.915], [5.886, 9.971, 4.256], [3.512, 8.338, 9.514], [1.093, 8.974, 6.009], [9.694, 7.35, 1.263], [5.185, 2.259, 4.767], [7.18, 7.71, 3.421], [4.669, 9.279, 1.227], [1.006, 5.092, 8.49], [7.017, 2.487, 9.06], [8.957, 1.392, 10.213], [4.961, 2.205, 7.54], [5.07, 1.314, 10.157], [4.8, 1.289, 2.491]], "Sc": [[0.977, 6.837, 2.375], [0.931, 1.204, 0.302], [4.932, 3.736, 2.943], [10.0, 9.669, 4.599], [7.461, 10.245, 9.589], [8.38, 6.023, 0.315], [9.103, 3.69, 2.259], [4.547, 6.361, 5.751]], "Si": [[7.129, 6.084, 3.57], [0.564, 2.707, 5.509], [4.737, 0.772, 4.095], [8.054, 3.87, 5.126], [0.176, 6.411, 8.062], [3.795, 7.939, 0.723], [5.374, 2.56, 9.1], [1.541, 3.536, 2.765], [9.32, 8.958, 1.33], [5.398, 3.077, 6.202], [1.229, 7.435, 5.506], [4.514, 8.494, 8.252], [6.866, 8.739, 4.666], [4.253, 0.537, 1.099], [8.556, 2.79, 9.524], [0.076, 9.252, 8.902], [5.39, 5.215, 0.106], [0.798, 3.481, 8.356]], "Y": [[2.279, 0.362, 6.625], [7.199, 7.424, 7.737]]}}, "run_times": ["a learned potential's quench at 7 K/ps in LAMMPS, 4 melts to a run, 4 runs (398 to 403 atoms): 3,830 to 3,893 s each on 4 vCPUs (AMD EPYC).", "a learned potential's quench of 6 small cells in LAMMPS (79 atoms): 213 s on 4 vCPUs (AMD EPYC).", "r²SCAN relaxation, 6 runs (79 atoms): 26 to 75 s each on 16 vCPUs (Intel Xeon).", "r²SCAN single point, 6 runs (79 atoms): 6 to 10 s each on 16 vCPUs (Intel Xeon).", "HSE06 single point, 6 runs (79 atoms): 14 to 31 s each on 16 vCPUs (Intel Xeon)."]}